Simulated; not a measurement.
{"reaction": "Ta(NH2)3Br2 + NH3 → Ta(NH2)4Br + HBr", "what": "Protolysis in the gas: the NH2 of NH3 takes the place of Br on Ta, and that leaves with its H.", "about": "One reaction of two uncharged molecules in the gas. The first is a precursor for atomic layer or chemical vapour deposition, a fragment of one or the product of its earlier exchanges, and the other a co-reactant, etchant, by-product or radical that it may meet. Such reactions run where doses overlap, and are only analogues of those on a surface. The reaction was listed by rule, so the same pair may react faster in another way, and its molecules may never have been made. Each is taken as a monomer, though some, such as BH3 and many of Al's, dimerise. Formulas show which atoms are joined, and no multiple bonds.", "method": {"program": "PySCF 2.15.1, in Gaussian basis sets with density fitting. Elements beyond Kr have scalar-relativistic core potentials, and lighter ones no relativity.", "search": "The learned potential OrbMol-v2 searched each molecule's shapes, conformers and spins. It sought the path from random guesses with the bonds half made, and by drawing the free molecules together, and followed each saddle down on both sides. Isomers of one complex are taken to interconvert freely.", "structures": "The lowest few forms of each molecule and the lowest path's saddles were relaxed in ωB97X-D3(BJ), in def2-TZVP with def2-SVP on C and H. So were that path's intermediates, and the reactants' complex and the deepest one where the potential binds them by over 34 kJ/mol, in one whole spin. That functional also gave the harmonic vibrations (by finite differences), the dipoles, the Mayer bond orders and the Hirshfeld charges, whose free atoms are spherical, spin-restricted Hartree–Fock ones.", "energies": "Single points on those structures in def2-TZVPD, with no counterpoise correction. ωB97M-V is the main method, and each molecule has the spin that is lowest in it. Open shells are unrestricted, and so is a singlet saddle, pair's complex or molecule with a partly filled d shell, where ωB97X-D3(BJ) finds that lower. Those states were tested for stability only in that functional, from which the others start. The d⁰ molecules of Cr, Ru and Os were tested too, unless a doubt says otherwise, but are taken as open shells only where all four functionals prefer that by 8 kJ/mol or more, since exact exchange favours it. Other singlet molecules are restricted and untested. r²SCAN has no exact exchange, and usually puts barriers too low. Spin–orbit coupling is left out, but for the levels of free O, OH and halogen atoms, which are from separate first-order PBE0 runs in our DFT code.", "CCSD(T)": "On restricted Hartree–Fock orbitals with a frozen core, in def2-TZVPP, plus MP2's change on going to def2-QZVPP. It isn't extrapolated to a complete basis. Transition metals' outer s and p shells, and the d shells of Ga to Br and In to I, are correlated in these valence bases with no counterpoise correction, which overbinds their saddles and complexes (by up to 26 kJ/mol, or 39%, in a few tests in MP2).", "thermal_terms": "Ideal gases at 1 bar, of rigid rotors with unscaled harmonic vibrations, each in one conformer. The entropy of modes under about 100 cm⁻¹ is damped by Grimme's formula. All the methods share these terms."}, "known_errors": ["Against measurements on small molecules, ωB97M-V missed three of our five marks. Its reaction enthalpies are off by 7 kJ/mol on average (8%) in 27 cases with no transition metal, which passed, and by 20 (24%) in 14 with one, which missed. Its 16 rates of abstraction are off threefold on average, which passed. Its 12 other rates are off twentyfold, and their changes between like cases by 106%, which missed. The worst are its only two of transition metals: Ti(NMe2)4 with NH3 is ten million times too slow, for no known reason, and Fe(CO)4 with H2, which changes spin, 20,000 times too fast. Its 20 activation energies are off by 7 kJ/mol (42%), which missed. In that order CCSD(T), which lacks that Ti case, is off by 6%, 16%, elevenfold, eightfold and 21%. Four more cases have no calculated rate. Nearly all the rates are of silanes and germanes, and none is of Mo, W, Ru, Rh or Ir, nor of an exchange between centres, a silylation, an addition to an oxo or a transfer of O.", "In 47 random cases with a rate, most of them small, a separate search from other random starts gave one over ten times higher in 1 (2%), by 300,000 times, and over ten times lower in 2.", "DFT refines only the potential's lowest saddle for a stage, unless that fails. "], "molecules": {"Ta(NH2)3Br2": {"spin": "singlet", "reacting_bonds": ["Ta–Br 2.51 Å, order 0.95"], "charges_e": ["Ta +0.68"], "dipole_D": 1.35, "symmetry_number": 2}, "NH3": {"spin": "singlet", "reacting_bonds": ["H–N 1.01 Å, order 1.00"], "dipole_D": 1.7, "symmetry_number": 3}, "Ta(NH2)4Br": {"spin": "singlet", "reacting_bonds": ["Ta–N 1.96 Å, order 1.30"], "charges_e": ["Ta +0.71"], "dipole_D": 4.88, "symmetry_number": 1}, "HBr": {"spin": "singlet", "reacting_bonds": ["H–Br 1.42 Å, order 0.99"], "dipole_D": 0.95, "symmetry_number": 1}}, "reaction_enthalpy_at_298_K_kJ_mol": {"ωB97M-V": 62.7, "PW6B95-D3(BJ)": 69.3, "PBE0-D3(BJ)": 69.1, "r²SCAN-D4": 67.3, "CCSD(T)": 64.2, "range": "6.6 kJ/mol, 10% of their mean size", "signs": "agree"}, "of_which_zero_point_kJ_mol": -7.9, "reaction_entropy_at_298_K_J_mol_K": 1.5, "ωB97M-V_reaction_free_energy_at_1_bar_kJ_mol": {"100 °C": 62.0, "200 °C": 61.5, "300 °C": 60.9, "400 °C": 60.0}, "paths": [{"whole_spin": "singlet", "tries": 200, "path": "The lowest found, which DFT didn't confirm whole, so it has no rate. A lower one may exist.", "stages": [{"no_saddle_in_DFT": "The potential has one between the reactants' complex and the products' complex. DFT converged one from it, but its descents didn't reach those minima.", "electronic_energy_of_the_potentials_saddle_over_the_free_reactants_kJ_mol": {"ωB97M-V": 45.5, "PW6B95-D3(BJ)": 47.9, "PBE0-D3(BJ)": 34.4, "r²SCAN-D4": 30.3, "range": "17.6 kJ/mol, 45% of their mean size", "signs": "agree"}}], "lowest_complexes_found": [{"what": "the reactants' complex", "enthalpy_over_the_free_reactants_at_298_K_kJ_mol": {"ωB97M-V": -87.1, "PW6B95-D3(BJ)": -83.8, "PBE0-D3(BJ)": -84.6, "r²SCAN-D4": -83.3, "range": "3.8 kJ/mol, 4% of their mean size", "signs": "agree"}, "entropy_at_298_K_J_mol_K": -141.8, "parting": ["Ta–Br 2.59 Å, order 0.85", "H–N 1.02 Å, order 0.96"], "forming": ["Ta–N 2.36 Å, order 0.41", "H–Br 2.75 Å, order 0.00"], "charge_on_the_first_reactants_atoms_e": -0.24}]}], "run_times": ["search over shapes, conformers and spins, with the learned potential OrbMol-v2, 4 runs (2 to 14 atoms): 12 to 55 s each on 4 vCPUs (AMD EPYC, Intel Xeon).", "ωB97X-D3(BJ) relaxations and vibrations, and single points in four functionals, in PySCF, 2 runs (12 to 14 atoms): 1,052 to 1,510 s each on 8 vCPUs (AMD EPYC, Intel Xeon).", "ωB97X-D3(BJ) relaxations and vibrations, and single points in four functionals, in PySCF, 2 runs (2 to 4 atoms): 10 to 16 s each on 4 vCPUs (AMD EPYC).", "search for a reaction's path, with the learned potential OrbMol-v2, 2 runs (16 atoms): 614 to 642 s each on 16 vCPUs (AMD EPYC).", "ωB97X-D3(BJ) saddle search and vibrations, and single points in four functionals, in PySCF (16 atoms): 7,737 s on 16 vCPUs (AMD EPYC).", "ωB97X-D3(BJ) relaxation of a complex, its vibrations, and single points in four functionals, in PySCF (16 atoms): 1,141 s on 16 vCPUs (AMD EPYC).", "CCSD(T) in a triple-zeta basis, and MP2 in that and a quadruple-zeta one, in PySCF (12 atoms): 1,964 s on 32 vCPUs (AMD EPYC).", "CCSD(T) in a triple-zeta basis, and MP2 in that and a quadruple-zeta one, in PySCF, 2 runs (2 to 4 atoms): 6 to 8 s each on 4 vCPUs (AMD EPYC).", "CCSD(T) in a triple-zeta basis, and MP2 in that and a quadruple-zeta one, in PySCF (14 atoms): 4,789 s on 16 vCPUs (AMD EPYC)."]}